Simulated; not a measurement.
{"material": "P6₃/mmc V₂AlC(0001) on F-43m BAs(110)", "family": "metals on semiconductors and insulators", "design": {"substrate": "BAs", "film": "V2AlC", "fit": 1}, "method": "One abrupt interface between two stoichiometric slabs in vacuum, at 0 K, with the film strained to the substrate. Indices are on the axes of each space group's standard setting. Each crystal was relaxed beforehand in r²SCAN+rVV10 in VASP. The learned potential PET-MAD ranked its faces and endings, and with D3 chose the arrangement, and but for magnetic metals and some other magnets set the film's thinning and inner displacements and each slab's far face, which DFT holds as they are. r²SCAN+rVV10 in our DFT code (PAW, 480 eV, dipole correction) relaxed up to 6 Å on each side of the interface, and the same atoms of each slab alone, for up to three pairs of endings. The values are those of the pair with the highest work of separation less the cost of its two cuts, which is the potential's less what the bare slabs gain in DFT. Band edges are those of the unstrained bulk crystals in HSE06, plus any spin–orbit shift from r²SCAN in VASP, lined up by the atoms' potentials in each slab's middle, and followed to the interface along any field there.", "check_against_measurements": {"summary": "The barriers were compared with published measurements on 249 pairs, whatever face was measured and with a pair's two barriers related by its measured gap, and were 0.45 eV off for electrons and 0.53 for holes (root mean square), with the largest misses on wide gaps. Their differences between two substrates under one metal beat predicting none, though for electrons only narrowly without the gaps of over 5 eV, but those between two metals on one substrate didn't: they were 0.44 eV off against 0.38, though 70% of those measured at 0.2 eV or more had the right sign. The works were compared with those of 62 pairs, mostly from liquid drops on ceramics or glass and then raised by 28% (the median by which the solid metals' calculated surface energies exceed their liquids' measured surface tensions), and were 0.76 J/m² too high on average, most of all on nitrides, SiC and diamond, and their differences were worse than predicting none (1.04 against 0.54 J/m²). The dipole is unchecked. Where two metals' barriers were calculated to differ by 0.65 eV or more, the measured difference was typically a third of that, so a ranking of metals is the calculation's, and may not hold in real contacts. The 25 electron barriers that were calculated at 0.6 eV or less, with 1.5 eV or more for holes, were 0.5 eV too low on average. About a fifth of the library was added after this comparison: most of its magnets, ordered alloys and semimetals, every crystal of over 24 atoms, and those with Pr, Nd or a noble gas. Eleven electron barriers with those metals, seven of them Cr's, were then 0.77 eV off, or 0.43 without Cr on BN, which was 2.2 eV too low. Three more were stopped unfinished.", "properties": {"electron barrier": {"bar": "missed, with an error in a change of substrate of 0.63 eV, against a bar of 0.40 and 1.31 for predicting no change", "least_change_taken_as_resolved": "0.65 eV"}, "hole barrier": {"bar": "missed, with an error in a change of substrate of 0.80 eV, against a bar of 0.40 and 1.71 for predicting no change", "least_change_taken_as_resolved": "0.8 eV"}}, "failed": {"a barrier's change between two metals on one substrate": "an error of 0.44 eV, against a bar of 0.40 and 0.38 for predicting no change", "work of separation": "an error in a change of 1.04 J/m², against a bar of 0.45 and 0.54 for predicting no change"}}, "known_limit": "Against measurements of liquid metals on crystals with a gap, this method's works of separation did worse than predicting no change. They are those of ideal, clean faces, and can be many times the measured ones, above all on diamond, SiC and nitrides. Our DFT code often warns that a k-mesh, which is shifted off Γ, lacks the crystal's symmetry. For 107 bulk crystals with that warning, the HSE06 gaps were within 0.1 eV of VASP's. Its effect on the slabs is untested.", "warnings": ["Nothing tests how far the two crystals would react in time, or whether this interface could be grown. Other faces, endings or oxygen contents can give very different values."], "caution": "Some of these results are doubtful; see the notes after them.", "substrate": {"formula": "BAs", "space_group": "F-43m", "lattice_lengths_A": [4.78, 4.78, 4.78], "face": "(110)", "cells_in_the_ending": 1, "outer_planes_before_relaxing": "BAs, BAs at 1.7 Å", "on_the_relaxed_bare_face": "each element's outermost atom lies at a depth of 0.0 Å for As and 0.5 Å for B", "hse06_gap_eV": 1.75, "r2scan_rvv10_gap_without_spin_orbit_coupling_eV": 1.34, "spin_orbit_coupling_included": true, "bare_ionisation_energy_eV": 5.45, "bare_electron_affinity_eV": 3.69}, "film": {"formula": "V2AlC", "space_group": "P6_3/mmc", "lattice_lengths_A": [2.88, 2.88, 13.097], "face": "(0001)", "cells_in_the_ending": 1, "outer_planes_before_relaxing": "V, C at 1.1 Å, V at 2.3 Å", "on_the_relaxed_bare_face": "each element's outermost atom lies at a depth of 0.0 Å for V, 1.1 Å for C and 4.5 Å for Al", "note": "The lattice lengths are the unstrained crystal's, and the bare levels the strained film's.", "bare_work_function_eV": 5.05}, "fit": "12 cells of V₂AlC(0001) on 5 of BAs(110), with [1-210] along [1-11], in 80.8 Å² and 236 atoms; the film is strained by −2.2% and −4.2% in the plane and +1.7% along its normal", "values": {"electron_barrier_eV": 1.16, "hole_barrier_eV": 0.59, "work_of_separation_J_per_m2": 3.59, "shortest_distance_across_A": 2.1, "interface_dipole_eV": 0.2}, "standard_errors": {}, "definitions": {"electron_barrier_eV": "The substrate's conduction edge less the Fermi level.", "hole_barrier_eV": "The Fermi level less the substrate's valence edge.", "work_of_separation_J_per_m2": "The energy to part the interface into two relaxed slabs, with the film still strained.", "shortest_distance_across_A": "The shortest distance between an atom of the substrate and one of the film.", "interface_dipole_eV": "How far joining raises the film's levels against the substrate's, from where a common vacuum level puts them."}, "search": ["the learned potential PET-MAD, with D3's dispersion, relaxed 32 placings of 2 pairs of endings, and has a work of separation of 4.04 J/m² for this one", "BAs ends, before relaxing and in one cell of its face, in BAs, BAs at 1.7 Å", "V₂AlC ends, before relaxing and in one cell of its face, in V, C at 1.1 Å, V at 2.3 Å"], "other_endings": [], "bonding": "shortest distance across 2.10 Å (V–B, the film's atom first); contacts within 1.17 times their covalent radii and 0.7 Å of both atoms' shortest: V–B 12.4 per nm² at 2.10–2.74 Å, V–As 16.1 per nm² at 2.32–3.03 Å", "structure": {"cell_A": [[-6.761, 4.78, 0.0], [-3.38, -9.561, 0.0], [0.0, 0.0, 50.4]], "symbols": "B As B As B As B As B As B As B As B As B As B As B As B As B As B As B As B As B As B As B As B As B As B As B As B As B As B As B As B As B As B As B As B As B As B As B As B As B As B As B As B As B As B As B As B As B As B As B As B As B As B As B As B As B As B As B As B As B As B As B As B As B As B As B As B As B As B As B As B As B As B As Al V C V Al V C V Al V C V Al V C V Al V C V Al V C V Al V C V Al V C V Al V C V Al V C V Al V C V Al V C V Al V C V Al V C V Al V C V Al V C V Al V C V Al V C V Al V C V Al V C V Al V C V Al V C V Al V C V Al V C V", "substrate_atoms": 140, "positions_from_the_learned_potential_A": [[-5.07, -2.66, 8.08], [-6.76, -3.66, 7.55], [-6.76, -0.0, 9.37], [-5.07, -1.17, 9.39], [-5.07, -2.4, 11.09], [-6.76, -3.59, 11.08], [-6.76, -4.78, 12.77], [-5.07, -1.2, 12.77], [-5.07, -2.39, 14.46], [-6.76, -3.59, 14.46], [-6.76, -4.78, 16.15], [-5.07, -1.2, 16.15], [-5.07, -2.39, 17.84], [-6.76, -3.59, 17.84], [-6.76, -0.0, 19.53], [-5.07, -1.2, 19.53], [-5.07, -2.39, 21.22], [-6.76, -3.59, 21.22], [-6.76, -4.78, 22.91], [-5.07, -1.2, 22.91], [-5.07, -2.39, 24.6], [-6.76, -3.59, 24.6], [-6.75, -4.81, 26.27], [-5.06, -1.17, 26.27], [-5.07, -2.38, 27.91], [-6.74, -3.57, 27.91], [-6.75, -4.52, 29.68], [-5.19, -1.24, 29.64], [-5.07, 2.12, 8.08], [-6.76, 1.12, 7.55], [-6.76, 4.78, 9.37], [-8.45, -5.95, 9.39], [-5.07, 2.38, 11.09], [-6.76, 1.19, 11.08], [-6.76, -0.0, 12.77], [-5.07, 3.59, 12.77], [-5.07, 2.39, 14.46], [-6.76, 1.2, 14.46], [-6.76, -0.0, 16.15], [-5.07, 3.59, 16.15], [-5.07, 2.39, 17.84], [-6.76, 1.2, 17.84], [-6.76, 4.78, 19.53], [-5.07, 3.59, 19.53], [-5.07, 2.39, 21.22], [-6.76, 1.2, 21.22], [-6.76, -0.0, 22.91], [-5.07, 3.59, 22.91], [-5.07, 2.39, 24.6], [-6.76, 1.2, 24.6], [-6.76, 0.01, 26.29], [-5.07, 3.58, 26.27], [-5.05, 2.37, 27.94], [-6.78, 1.21, 28.0], [-6.92, 0.02, 29.7], [-8.34, -5.96, 29.61], [-1.69, -2.66, 8.08], [-3.38, -3.66, 7.55], [-3.38, -0.0, 9.37], [-1.69, -1.17, 9.39], [-1.69, -2.4, 11.09], [-3.38, -3.59, 11.08], [-3.38, -4.78, 12.77], [-1.69, -1.2, 12.77], [-1.69, -2.39, 14.46], [-3.38, -3.59, 14.46], [-3.38, -4.78, 16.15], [-1.69, -1.2, 16.15], [-1.69, -2.39, 17.84], [-3.38, -3.59, 17.84], [-3.38, -0.0, 19.53], [-1.69, -1.2, 19.53], [-1.69, -2.39, 21.22], [-3.38, -3.59, 21.22], [-3.38, -4.78, 22.91], [-1.69, -1.2, 22.91], [-1.69, -2.39, 24.6], [-3.38, -3.59, 24.6], [-3.38, -4.78, 26.29], [-1.69, -1.18, 26.26], [-1.69, -2.37, 27.9], [-3.35, -3.57, 27.98], [-3.25, -4.73, 29.7], [-1.78, -1.33, 29.68], [-5.07, -7.44, 8.08], [-3.38, 1.12, 7.55], [-6.76, -4.79, 9.37], [-5.07, -5.95, 9.39], [-5.07, -7.18, 11.09], [-3.38, 1.19, 11.08], [-3.38, -0.0, 12.77], [-5.07, -5.98, 12.77], [-5.07, -7.17, 14.46], [-3.38, 1.2, 14.46], [-3.38, -0.0, 16.15], [-5.07, -5.98, 16.15], [-5.07, -7.17, 17.84], [-3.38, 1.2, 17.84], [-6.76, -4.78, 19.53], [-5.07, -5.98, 19.53], [-5.07, -7.17, 21.22], [-3.38, 1.2, 21.22], [-3.38, -0.0, 22.91], [-5.07, -5.98, 22.91], [-5.07, -7.17, 24.6], [-3.38, 1.2, 24.6], [-3.37, 0.01, 26.3], [-5.06, -5.99, 26.29], [-5.07, -7.18, 27.98], [-3.38, 1.18, 28.06], [-3.41, 0.05, 29.81], [-5.03, -5.87, 29.67], [-8.45, -2.66, 8.08], [-3.38, -8.44, 7.55], [-3.38, -4.79, 9.37], [-8.45, -1.17, 9.39], [-8.45, -2.4, 11.09], [-3.38, -8.37, 11.08], [0.0, 0.0, 12.77], [-8.45, -1.2, 12.77], [-8.45, -2.39, 14.46], [-3.38, -8.37, 14.46], [0.0, 0.0, 16.15], [-8.45, -1.2, 16.15], [-8.45, -2.39, 17.84], [-3.38, -8.37, 17.84], [-3.38, -4.78, 19.53], [-8.45, -1.2, 19.53], [-8.45, -2.39, 21.22], [-3.38, -8.37, 21.22], [0.0, 0.0, 22.91], [-8.45, -1.2, 22.91], [-8.45, -2.39, 24.6], [-3.38, -8.37, 24.6], [-0.01, -0.01, 26.29], [-8.46, -1.18, 26.24], [-8.48, -2.48, 27.82], [-3.4, -8.43, 28.03], [-10.11, -4.78, 29.85], [-8.46, -1.35, 29.43], [-2.49, -4.23, 42.85], [-1.56, -2.91, 40.64], [-3.15, -2.78, 39.49], [-2.5, -4.24, 38.33], [-1.57, -2.92, 36.16], [-2.5, -4.23, 33.98], [-3.14, -2.79, 32.78], [-1.53, -2.92, 31.67], [-2.78, -7.02, 42.85], [-8.6, -0.92, 40.64], [-3.43, -5.57, 39.49], [-2.78, -7.03, 38.33], [-8.61, -0.93, 36.16], [-2.75, -7.01, 33.98], [-3.45, -5.57, 32.81], [-8.57, -0.84, 31.68], [-6.44, 4.53, 42.85], [-8.88, -3.7, 40.64], [-3.72, -8.36, 39.49], [-6.44, 4.52, 38.33], [-8.89, -3.72, 36.16], [-6.44, 4.53, 34.01], [-3.69, -8.36, 32.88], [-8.91, -3.7, 31.65], [-6.72, 1.75, 42.85], [-5.78, 3.07, 40.64], [-0.62, -1.58, 39.49], [-6.72, 1.73, 38.33], [-5.79, 3.05, 36.16], [-6.72, 1.74, 34.0], [-0.65, -1.57, 32.84], [-5.82, 3.08, 31.77], [-7.0, -1.04, 42.85], [-6.06, 0.28, 40.64], [-7.66, 0.41, 39.49], [-7.0, -1.05, 38.33], [-6.07, 0.26, 36.16], [-6.99, -1.08, 33.97], [-7.63, 0.42, 32.86], [-6.05, 0.27, 31.7], [-7.28, -3.83, 42.85], [-6.34, -2.51, 40.64], [-7.94, -2.38, 39.49], [-7.29, -3.84, 38.33], [-6.35, -2.52, 36.16], [-7.29, -3.84, 33.95], [-7.93, -2.37, 32.77], [-6.33, -2.54, 31.64], [-4.18, 2.94, 42.85], [-6.63, -5.3, 40.64], [-8.22, -5.17, 39.49], [-4.19, 2.93, 38.33], [-6.64, -5.31, 36.16], [-4.18, 2.94, 33.99], [-8.25, -5.15, 32.81], [-6.64, -5.34, 31.64], [-4.47, 0.15, 42.85], [-3.53, 1.48, 40.64], [-5.12, 1.6, 39.49], [-4.47, 0.14, 38.33], [-3.54, 1.46, 36.16], [-4.48, 0.14, 34.0], [-5.11, 1.61, 32.83], [-3.52, 1.44, 31.68], [-4.75, -2.64, 42.85], [-3.81, -1.31, 40.64], [-5.41, -1.18, 39.49], [-4.75, -2.65, 38.33], [-3.82, -1.33, 36.16], [-4.74, -2.66, 33.95], [-5.4, -1.2, 32.81], [-3.77, -1.28, 31.66], [-5.03, -5.42, 42.85], [-4.09, -4.1, 40.64], [-5.69, -3.97, 39.49], [-5.03, -5.44, 38.33], [-4.1, -4.12, 36.16], [-5.04, -5.41, 33.99], [-5.7, -3.98, 32.78], [-4.08, -4.14, 31.67], [-1.93, 1.35, 42.85], [-4.37, -6.89, 40.64], [-5.97, -6.76, 39.49], [-1.93, 1.34, 38.33], [-4.38, -6.91, 36.16], [-1.93, 1.34, 34.02], [-5.96, -6.77, 32.85], [-4.39, -6.93, 31.77], [-2.21, -1.44, 42.85], [-1.27, -0.12, 40.64], [-2.87, 0.01, 39.49], [-2.22, -1.45, 38.33], [-1.28, -0.13, 36.16], [-2.23, -1.46, 33.99], [-2.88, 0.03, 32.86], [-1.27, -0.07, 31.71]], "relaxed_positions_A": [[-5.07, -2.66, 8.08], [-6.76, -3.66, 7.55], [-6.76, -0.0, 9.37], [-5.07, -1.17, 9.39], [-5.07, -2.4, 11.09], [-6.76, -3.59, 11.08], [-6.76, -4.78, 12.77], [-5.07, -1.2, 12.77], [-5.07, -2.39, 14.46], [-6.76, -3.59, 14.46], [-6.76, -4.78, 16.15], [-5.07, -1.2, 16.15], [-5.07, -2.39, 17.84], [-6.76, -3.59, 17.84], [-6.76, 0.0, 19.53], [-5.07, -1.2, 19.53], [-5.07, -2.39, 21.22], [-6.76, -3.59, 21.22], [-6.76, -4.78, 22.91], [-5.07, -1.2, 22.91], [-5.07, -2.39, 24.6], [-6.76, -3.59, 24.6], [-6.75, -4.81, 26.27], [-5.06, -1.18, 26.28], [-5.05, -2.39, 27.92], [-6.74, -3.57, 27.91], [-6.7, -4.45, 29.73], [-5.25, -1.3, 29.67], [-5.07, 2.12, 8.08], [-6.76, 1.12, 7.55], [-6.76, 4.78, 9.37], [-8.45, -5.95, 9.39], [-5.07, 2.38, 11.09], [-6.76, 1.19, 11.08], [-6.76, 0.0, 12.77], [-5.07, 3.59, 12.77], [-5.07, 2.39, 14.46], [-6.76, 1.2, 14.46], [-6.76, 0.0, 16.15], [-5.07, 3.59, 16.15], [-5.07, 2.39, 17.84], [-6.76, 1.2, 17.84], [-6.76, 4.78, 19.53], [-5.07, 3.59, 19.53], [-5.07, 2.39, 21.22], [-6.76, 1.2, 21.22], [-6.76, 0.0, 22.91], [-5.07, 3.59, 22.91], [-5.07, 2.39, 24.6], [-6.76, 1.2, 24.6], [-6.76, 0.02, 26.31], [-5.07, 3.57, 26.29], [-5.04, 2.39, 27.99], [-6.78, 1.22, 28.04], [-6.94, -0.02, 29.7], [-8.35, -5.89, 29.63], [-1.69, -2.66, 8.08], [-3.38, -3.66, 7.55], [-3.38, -0.0, 9.37], [-1.69, -1.17, 9.39], [-1.69, -2.4, 11.09], [-3.38, -3.59, 11.08], [-3.38, -4.78, 12.77], [-1.69, -1.2, 12.77], [-1.69, -2.39, 14.46], [-3.38, -3.59, 14.46], [-3.38, -4.78, 16.15], [-1.69, -1.2, 16.15], [-1.69, -2.39, 17.84], [-3.38, -3.59, 17.84], [-3.38, 0.0, 19.53], [-1.69, -1.2, 19.53], [-1.69, -2.39, 21.22], [-3.38, -3.59, 21.22], [-3.38, -4.78, 22.91], [-1.69, -1.2, 22.91], [-1.69, -2.39, 24.6], [-3.38, -3.59, 24.6], [-3.39, -4.78, 26.3], [-1.7, -1.19, 26.27], [-1.68, -2.37, 27.93], [-3.35, -3.59, 28.03], [-3.27, -4.82, 29.71], [-1.76, -1.35, 29.72], [-5.07, -7.44, 8.08], [-3.38, 1.12, 7.55], [-6.76, -4.79, 9.37], [-5.07, -5.95, 9.39], [-5.07, -7.18, 11.09], [-3.38, 1.19, 11.08], [-3.38, 0.0, 12.77], [-5.07, -5.98, 12.77], [-5.07, -7.17, 14.46], [-3.38, 1.2, 14.46], [-3.38, 0.0, 16.15], [-5.07, -5.98, 16.15], [-5.07, -7.17, 17.84], [-3.38, 1.2, 17.84], [-6.76, -4.78, 19.53], [-5.07, -5.98, 19.53], [-5.07, -7.17, 21.22], [-3.38, 1.2, 21.22], [-3.38, 0.0, 22.91], [-5.07, -5.98, 22.91], [-5.07, -7.17, 24.6], [-3.38, 1.2, 24.6], [-3.38, 0.01, 26.31], [-5.07, -6.0, 26.29], [-5.11, -7.18, 27.98], [-3.39, 1.16, 28.07], [-3.42, 0.07, 29.87], [-5.02, -5.92, 29.64], [-8.45, -2.66, 8.08], [-3.38, -8.44, 7.55], [-3.38, -4.79, 9.37], [-8.45, -1.17, 9.39], [-8.45, -2.4, 11.09], [-3.38, -8.37, 11.08], [0.0, 0.0, 12.77], [-8.45, -1.2, 12.77], [-8.45, -2.39, 14.46], [-3.38, -8.37, 14.46], [0.0, 0.0, 16.15], [-8.45, -1.2, 16.15], [-8.45, -2.39, 17.84], [-3.38, -8.37, 17.84], [-3.38, -4.78, 19.53], [-8.45, -1.2, 19.53], [-8.45, -2.39, 21.22], [-3.38, -8.37, 21.22], [0.0, 0.0, 22.91], [-8.45, -1.2, 22.91], [-8.45, -2.39, 24.6], [-3.38, -8.37, 24.6], [-0.02, -0.02, 26.29], [-8.46, -1.18, 26.25], [-8.48, -2.5, 27.82], [-3.43, -8.42, 28.0], [-10.07, -4.66, 29.84], [-8.46, -1.39, 29.45], [-2.49, -4.21, 42.88], [-1.55, -2.89, 40.67], [-3.15, -2.76, 39.52], [-2.5, -4.22, 38.35], [-1.56, -2.9, 36.18], [-2.49, -4.21, 34.01], [-3.14, -2.75, 32.82], [-1.53, -2.87, 31.72], [-2.77, -7.0, 42.88], [-8.6, -0.89, 40.67], [-3.43, -5.55, 39.52], [-2.78, -7.01, 38.35], [-8.61, -0.91, 36.18], [-2.74, -6.99, 33.98], [-3.44, -5.53, 32.84], [-8.59, -0.77, 31.68], [-6.44, 4.56, 42.88], [-8.88, -3.68, 40.67], [-3.71, -8.33, 39.52], [-6.44, 4.54, 38.35], [-8.89, -3.7, 36.18], [-6.43, 4.55, 34.02], [-3.69, -8.33, 32.88], [-8.92, -3.68, 31.63], [-6.72, 1.77, 42.88], [-5.78, 3.09, 40.67], [-0.62, -1.56, 39.52], [-6.72, 1.76, 38.35], [-5.79, 3.07, 36.18], [-6.71, 1.76, 34.02], [-0.64, -1.54, 32.89], [-5.81, 3.08, 31.8], [-7.0, -1.02, 42.88], [-6.06, 0.3, 40.67], [-7.66, 0.43, 39.52], [-7.0, -1.03, 38.35], [-6.07, 0.29, 36.18], [-6.99, -1.05, 33.98], [-7.62, 0.45, 32.88], [-6.05, 0.29, 31.71], [-7.28, -3.81, 42.88], [-6.34, -2.49, 40.67], [-7.94, -2.36, 39.52], [-7.28, -3.82, 38.35], [-6.35, -2.5, 36.18], [-7.28, -3.82, 33.96], [-7.94, -2.33, 32.77], [-6.34, -2.53, 31.65], [-4.18, 2.96, 42.88], [-6.62, -5.28, 40.67], [-8.22, -5.15, 39.52], [-4.19, 2.95, 38.35], [-6.63, -5.29, 36.18], [-4.18, 2.97, 34.0], [-8.24, -5.13, 32.82], [-6.62, -5.35, 31.63], [-4.46, 0.17, 42.88], [-3.53, 1.5, 40.67], [-5.12, 1.63, 39.52], [-4.47, 0.16, 38.35], [-3.54, 1.48, 36.18], [-4.46, 0.16, 34.01], [-5.11, 1.62, 32.85], [-3.52, 1.48, 31.71], [-4.75, -2.61, 42.88], [-3.81, -1.29, 40.67], [-5.4, -1.16, 39.52], [-4.75, -2.63, 38.35], [-3.82, -1.31, 36.18], [-4.74, -2.62, 33.97], [-5.39, -1.17, 32.82], [-3.76, -1.26, 31.65], [-5.03, -5.4, 42.88], [-4.09, -4.08, 40.67], [-5.69, -3.95, 39.52], [-5.03, -5.42, 38.35], [-4.1, -4.1, 36.18], [-5.03, -5.38, 34.01], [-5.71, -3.96, 32.8], [-4.07, -4.07, 31.69], [-1.93, 1.37, 42.88], [-4.37, -6.87, 40.67], [-5.97, -6.74, 39.52], [-1.93, 1.36, 38.35], [-4.38, -6.88, 36.18], [-1.92, 1.36, 34.03], [-5.96, -6.74, 32.89], [-4.39, -6.88, 31.79], [-2.21, -1.42, 42.88], [-1.27, -0.1, 40.67], [-2.87, 0.03, 39.52], [-2.21, -1.43, 38.35], [-1.28, -0.11, 36.18], [-2.22, -1.43, 34.02], [-2.86, 0.05, 32.87], [-1.24, -0.04, 31.71]], "largest_force_eV_per_A": 0.055}, "notes_on_the_results": {"warnings": ["Alone, the slab of BAs has states deep in its gap, as a face that isn't fully reconstructed does. Its bare levels, the dipole and the work may therefore be far from a real surface's, and so may the line-up where the crystals hardly bond."]}, "run_times": ["structure search with the learned potential PET-MAD and D3 (236 atoms): 575 s on 16 vCPUs (AMD EPYC).", "r²SCAN+rVV10 potentials and edges of a bulk crystal in our DFT code (2 atoms): 4 s on 16 vCPUs (AMD EPYC).", "HSE06 band edges of a bulk crystal in our DFT code (2 atoms): 8 s on 16 vCPUs (Intel Xeon).", "r²SCAN+rVV10 relaxation of a slab in our DFT code, 3 runs (96 to 236 atoms): 35 to 2,015 s each on 16 vCPUs (AMD EPYC, Intel Xeon).", "r²SCAN+rVV10 single point of a slab in our DFT code (236 atoms): 361 s on 60 vCPUs (AMD EPYC).", "r²SCAN+rVV10 single point of a slab in our DFT code, 2 runs (96 to 140 atoms): 40 to 183 s each on 16 vCPUs (AMD EPYC)."]}